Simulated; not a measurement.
{"material": "C2/m CuNbO₃(110) on I4₁/a ZrGeO₄(112)", "family": "junctions of semiconductors and insulators", "design": {"substrate": "ZrGeO4", "film": "CuNbO3", "fit": 1}, "method": "One abrupt interface between two stoichiometric slabs in vacuum, at 0 K, with the film strained to the substrate. Indices are on the axes of each space group's standard setting. Each crystal was relaxed beforehand in r²SCAN+rVV10 in VASP. The learned potential PET-MAD ranked its faces and endings, and with D3 chose the arrangement, and but for magnetic metals and some other magnets set the film's thinning and inner displacements and each slab's far face, which DFT holds as they are. r²SCAN+rVV10 in our DFT code (PAW, 480 eV, dipole correction) relaxed up to 6 Å on each side of the interface, and the same atoms of each slab alone, for up to three pairs of endings. The values are those of the pair with the highest work of separation less the cost of its two cuts, which is the potential's less what the bare slabs gain in DFT. Band edges are those of the unstrained bulk crystals in HSE06, plus any spin–orbit shift from r²SCAN in VASP, lined up by the atoms' potentials in each slab's middle, and followed to the interface along any field there.", "check_against_measurements": {"summary": "The valence offsets were compared with published measurements on 103 pairs, whatever face was measured, and the conduction offsets on 40, many of them derived from measured gaps. They were 0.91 and 0.93 eV off (root mean square). Half of the valence offsets were within 0.38 eV, but 19 missed by over 1 eV, and the worst by 3.9 eV. Sorted afterwards, those with a face that is said to be made neutral by a partly filled plane, or with a warning of a field, did no better than predicting no change, and those with a gap of over 6 eV were about 1.2 eV off. The work and the dipole are unchecked. About a fifth of the library was added after this comparison: most of its magnets, ordered alloys and semimetals, every crystal of over 24 atoms, and those with Pr, Nd or a noble gas.", "properties": {"valence offset": {"bar": "missed, with a mean error in a change of 0.92 eV, against a bar of 0.35 and 1.76 for predicting no change", "least_change_taken_as_resolved": "0.95 eV"}, "conduction offset": {"bar": "missed, with a mean error in a change of 0.70 eV, against a bar of 0.35 and 1.42 for predicting no change", "least_change_taken_as_resolved": "0.95 eV"}}}, "known_limit": "Our DFT code often warns that a k-mesh, which is shifted off Γ, lacks the crystal's symmetry. For 107 bulk crystals with that warning, the HSE06 gaps were within 0.1 eV of VASP's. Its effect on the slabs is untested.", "warnings": ["Nothing tests how far the two crystals would react in time, or whether this interface could be grown. Other faces, endings or oxygen contents can give very different values."], "substrate": {"formula": "ZrGeO4", "space_group": "I4_1/a", "lattice_lengths_A": [4.869, 4.869, 10.553], "face": "(112)", "cells_in_the_ending": 1, "outer_planes_before_relaxing": "O, O₂ at 0.4 Å, Zr₂Ge₂O at 1.1 Å, O at 1.3 Å", "on_the_relaxed_bare_face": "each element's outermost atom lies at a depth of 0.0 Å for O, 1.0 Å for Ge and 1.0 Å for Zr", "hse06_gap_eV": 5.82, "r2scan_rvv10_gap_without_spin_orbit_coupling_eV": 4.63, "spin_orbit_coupling_included": true, "bare_ionisation_energy_eV": 9.24, "bare_electron_affinity_eV": 3.42}, "film": {"formula": "CuNbO3", "space_group": "C2/m", "lattice_lengths_A": [9.458, 8.445, 6.685], "face": "(110)", "cells_in_the_ending": 1, "outer_planes_before_relaxing": "O, O at 0.9 Å, CuNbO at 1.4 Å, NbO at 1.7 Å", "on_the_relaxed_bare_face": "each element's outermost atom lies at a depth of 0.0 Å for O, 1.5 Å for Nb and 1.8 Å for Cu", "note": "The lattice lengths are the unstrained crystal's, and the bare levels the strained film's.", "hse06_gap_eV": 2.24, "r2scan_rvv10_gap_without_spin_orbit_coupling_eV": 1.28, "spin_orbit_coupling_included": true, "bare_ionisation_energy_eV": 7.04, "bare_electron_affinity_eV": 4.8}, "fit": "1 cell of CuNbO₃(110) on 1 of ZrGeO₄(112), with [1-10] along [11-1], in 43.4 Å² and 164 atoms; the film is strained by +3.5% and −1.1% in the plane and −1.5% along its normal", "values": {"valence_offset_eV": 2.07, "conduction_offset_eV": -1.51, "work_of_separation_J_per_m2": 1.79, "shortest_distance_across_A": 1.75, "interface_dipole_eV": -0.14, "alignment": "straddling (type I), with the lower conduction edge in CuNbO₃ and the higher valence edge in CuNbO₃"}, "standard_errors": {}, "definitions": {"valence_offset_eV": "The film's valence edge less the substrate's.", "conduction_offset_eV": "The film's conduction edge less the substrate's.", "work_of_separation_J_per_m2": "The energy to part the interface into two relaxed slabs, with the film still strained.", "shortest_distance_across_A": "The shortest distance between an atom of the substrate and one of the film.", "interface_dipole_eV": "How far joining raises the film's levels against the substrate's, from where a common vacuum level puts them."}, "search": ["the learned potential PET-MAD, with D3's dispersion, relaxed 64 placings of 2 pairs of endings, and has a work of separation of 1.88 J/m² for this one", "ZrGeO₄ ends, before relaxing and in one cell of its face, in O, O₂ at 0.4 Å, Zr₂Ge₂O at 1.1 Å, O at 1.3 Å", "CuNbO₃ ends, before relaxing and in one cell of its face, in O, O at 0.9 Å, CuNbO at 1.4 Å, NbO at 1.7 Å"], "other_endings": ["in the same DFT with CuNbO₃ ending in O, CuO at 0.5 Å, CuNbO at 0.9 Å, NbO at 1.2 Å, which ranks 0.21 J/m² behind: valence offset +2.23 eV, conduction offset −1.35 eV, dipole −0.49 eV and work of separation 1.63 J/m², with a bare ionisation energy of 6.52 eV for CuNbO₃ and O–Ge nearest across (its joined cell's furthest atom, of O, moved 0.43 Å; less sure, for a field in a slab and states deep in a bare slab's gap)"], "bonding": "shortest distance across 1.75 Å (O–Ge, the film's atom first); contacts within 1.17 times their covalent radii and 0.7 Å of both atoms' shortest: O–Ge 2.3 per nm² at 1.75 Å, Cu–O 4.6 per nm² at 2.05–2.31 Å, Nb–O 4.6 per nm² at 2.13–2.28 Å, O–Zr 4.6 per nm² at 2.27–2.37 Å", "structure": {"cell_A": [[6.3, 0.0, 0.0], [0.0, 6.885, 0.0], [0.0, 0.0, 57.6]], "symbols": "O O O O Zr Zr Ge Ge O O O O O O O O Zr Zr Ge Ge O O O O O O O O Zr Zr Ge Ge O O O O O O O O Zr Zr Ge Ge O O O O O O O O Zr Zr Ge Ge O O O O O O O O Zr Zr Ge Ge O O O O O O O O Zr Zr Ge Ge O O O O O O O Nb Cu O Nb Cu O O O O Cu Nb O Cu Nb O O O O O O Nb Cu O Nb Cu O O O O Cu Nb O Cu Nb O O O O O O Nb Cu O Nb Cu O O O O Cu Nb O Cu Nb O O O O O O Nb Cu O Nb Cu O O O O Cu Nb O Cu Nb O O O", "substrate_atoms": 84, "positions_from_the_learned_potential_A": [[2.78, 5.82, 6.67], [2.56, 1.8, 7.13], [4.8, 3.3, 6.94], [5.28, 0.25, 7.29], [4.37, 5.18, 7.71], [1.41, 6.76, 7.79], [4.37, 1.78, 7.66], [1.46, 3.25, 7.87], [0.51, 4.76, 7.63], [0.6, 1.88, 8.52], [2.83, 3.96, 8.7], [3.12, 6.64, 8.96], [4.5, 2.04, 9.46], [4.8, 4.83, 9.83], [0.57, 6.58, 9.81], [0.93, 3.62, 10.45], [6.3, 1.69, 10.61], [3.21, 3.44, 10.68], [0.03, 5.12, 10.66], [3.18, 0.02, 10.69], [2.24, 1.51, 10.85], [2.65, 5.38, 11.41], [4.74, 0.34, 11.44], [4.98, 3.12, 11.79], [0.14, 5.49, 12.39], [0.37, 1.4, 12.74], [2.48, 3.23, 12.78], [2.83, 0.21, 13.32], [1.93, 5.16, 13.53], [5.08, -0.0, 13.53], [1.93, 1.72, 13.53], [5.08, 3.44, 13.53], [4.17, 4.95, 13.73], [4.53, 1.93, 14.27], [0.33, 3.77, 14.32], [0.56, 6.56, 14.67], [2.02, 2.04, 15.27], [2.25, 4.84, 15.62], [4.36, 6.68, 15.67], [4.71, 3.65, 16.21], [3.81, 1.72, 16.41], [0.66, 3.44, 16.41], [3.81, 5.16, 16.41], [0.66, -0.0, 16.41], [6.05, 1.51, 16.62], [0.11, 5.37, 17.16], [2.21, 0.32, 17.2], [2.44, 3.12, 17.55], [3.91, 5.49, 18.15], [4.14, 1.4, 18.5], [6.24, 3.23, 18.55], [0.29, 0.21, 19.09], [5.69, 5.16, 19.29], [2.54, -0.0, 19.29], [5.69, 1.72, 19.29], [2.54, 3.44, 19.29], [1.63, 4.95, 19.5], [1.99, 1.93, 20.04], [4.09, 3.77, 20.09], [4.32, 6.56, 20.44], [5.78, 2.05, 21.04], [6.01, 4.84, 21.39], [1.83, 6.67, 21.44], [2.2, 3.65, 21.98], [1.27, 1.71, 22.14], [4.43, 3.45, 22.18], [1.27, 5.15, 22.14], [4.46, 0.0, 22.17], [3.55, 1.5, 22.42], [3.9, 5.41, 22.98], [6.0, 0.35, 22.97], [6.22, 3.15, 23.34], [1.3, 5.41, 23.88], [1.65, 1.37, 24.2], [3.76, 3.26, 24.32], [4.14, 0.2, 24.93], [3.07, 5.24, 25.03], [0.1, 0.07, 25.1], [3.21, 1.71, 24.93], [0.09, 3.45, 25.07], [5.44, 4.87, 25.64], [5.9, 1.98, 25.86], [1.68, 3.73, 25.83], [1.73, 6.45, 26.08], [1.83, 4.44, 50.93], [4.95, 0.34, 49.7], [1.14, 1.9, 49.61], [5.51, 1.97, 49.14], [5.69, 5.67, 49.17], [3.94, 3.0, 49.52], [2.12, 3.76, 49.39], [1.83, 0.27, 48.93], [0.11, 4.03, 48.69], [2.56, 5.49, 48.4], [5.64, 1.89, 47.26], [1.99, 3.34, 47.06], [0.16, 0.3, 46.73], [0.08, 3.83, 46.6], [4.6, 4.49, 46.66], [2.65, 1.71, 46.55], [2.91, 5.32, 46.4], [0.83, 5.55, 46.18], [3.36, 0.14, 46.04], [0.16, 3.0, 44.95], [2.8, 4.54, 44.57], [5.9, 0.36, 43.68], [2.1, 1.91, 43.31], [0.07, 2.04, 43.24], [0.27, 5.7, 43.04], [4.64, 2.94, 42.96], [2.95, 3.7, 42.92], [2.72, 0.27, 42.63], [0.91, 4.07, 42.46], [3.43, 5.51, 42.09], [0.23, 1.89, 41.23], [2.75, 3.32, 40.85], [0.94, 0.24, 40.67], [0.7, 3.68, 40.4], [5.31, 4.45, 40.35], [3.39, 1.7, 40.26], [3.58, 5.35, 40.08], [1.56, 5.48, 40.01], [4.07, 0.14, 39.63], [0.86, 2.84, 38.75], [3.5, 4.38, 38.37], [0.3, 0.2, 37.48], [2.81, 1.76, 37.1], [0.78, 1.89, 37.03], [0.98, 5.54, 36.83], [5.35, 2.78, 36.76], [3.66, 3.55, 36.71], [3.43, 0.12, 36.43], [1.62, 3.92, 36.26], [4.14, 5.35, 35.88], [0.94, 1.73, 35.02], [3.46, 3.16, 34.65], [1.65, 0.08, 34.47], [1.41, 3.53, 34.19], [6.02, 4.29, 34.14], [4.1, 1.54, 34.06], [4.29, 5.2, 33.88], [2.26, 5.32, 33.8], [4.77, 6.87, 33.43], [1.57, 2.69, 32.54], [4.21, 4.23, 32.16], [1.05, 0.11, 31.07], [3.53, 1.66, 30.9], [1.48, 1.83, 30.74], [1.75, 5.47, 30.4], [6.08, 2.71, 30.55], [4.35, 3.41, 30.52], [4.1, 0.04, 30.19], [2.4, 3.82, 29.89], [4.89, 5.3, 29.75], [1.75, 1.62, 28.77], [4.33, 3.1, 28.48], [2.38, 6.82, 27.93], [2.31, 3.27, 27.78], [0.54, 4.07, 28.04], [5.07, 1.49, 27.87], [5.26, 5.05, 27.87], [3.34, 5.03, 27.31], [5.76, 6.75, 27.42], [3.11, 1.9, 26.68]], "relaxed_positions_A": [[2.78, 5.82, 6.67], [2.56, 1.8, 7.13], [4.8, 3.3, 6.94], [5.28, 0.25, 7.29], [4.37, 5.18, 7.71], [1.41, 6.76, 7.79], [4.37, 1.78, 7.66], [1.46, 3.25, 7.87], [0.51, 4.76, 7.63], [0.6, 1.88, 8.52], [2.83, 3.96, 8.7], [3.12, 6.64, 8.96], [4.5, 2.04, 9.46], [4.8, 4.83, 9.83], [0.57, 6.58, 9.81], [0.93, 3.62, 10.45], [6.3, 1.69, 10.61], [3.21, 3.44, 10.68], [0.03, 5.12, 10.66], [3.18, 0.02, 10.69], [2.24, 1.51, 10.85], [2.65, 5.38, 11.41], [4.74, 0.34, 11.44], [4.98, 3.12, 11.79], [0.14, 5.49, 12.39], [0.37, 1.4, 12.74], [2.48, 3.23, 12.78], [2.83, 0.21, 13.32], [1.93, 5.16, 13.53], [5.08, 0.0, 13.53], [1.93, 1.72, 13.53], [5.08, 3.44, 13.53], [4.17, 4.95, 13.73], [4.53, 1.93, 14.27], [0.33, 3.77, 14.32], [0.56, 6.56, 14.67], [2.02, 2.04, 15.27], [2.25, 4.84, 15.62], [4.36, 6.68, 15.67], [4.71, 3.65, 16.21], [3.81, 1.72, 16.41], [0.66, 3.44, 16.41], [3.81, 5.16, 16.41], [0.66, 0.0, 16.41], [6.05, 1.51, 16.62], [0.11, 5.37, 17.16], [2.21, 0.32, 17.2], [2.44, 3.12, 17.55], [3.91, 5.49, 18.15], [4.14, 1.4, 18.5], [6.24, 3.23, 18.55], [0.29, 0.21, 19.09], [5.69, 5.16, 19.29], [2.54, 0.0, 19.29], [5.69, 1.72, 19.29], [2.54, 3.44, 19.29], [1.63, 4.95, 19.5], [1.99, 1.93, 20.04], [4.09, 3.77, 20.09], [4.32, 6.56, 20.44], [5.78, 2.05, 21.03], [6.01, 4.84, 21.37], [1.83, 6.67, 21.43], [2.19, 3.65, 21.96], [1.26, 1.71, 22.16], [4.42, 3.45, 22.19], [1.26, 5.15, 22.15], [4.46, 0.01, 22.18], [3.54, 1.51, 22.41], [3.89, 5.4, 22.96], [5.99, 0.34, 22.97], [6.21, 3.16, 23.34], [1.3, 5.42, 23.89], [1.64, 1.37, 24.2], [3.75, 3.25, 24.32], [4.11, 0.2, 24.91], [3.06, 5.24, 25.05], [0.09, 0.07, 25.13], [3.2, 1.71, 24.95], [0.07, 3.44, 25.08], [5.43, 4.87, 25.62], [5.88, 1.96, 25.86], [1.67, 3.71, 25.81], [1.73, 6.46, 26.1], [1.82, 4.46, 50.94], [4.94, 0.36, 49.71], [1.12, 1.92, 49.62], [5.49, 1.99, 49.15], [5.68, 5.69, 49.19], [3.93, 3.02, 49.53], [2.11, 3.78, 49.41], [1.82, 0.29, 48.94], [0.09, 4.05, 48.7], [2.55, 5.51, 48.41], [5.63, 1.91, 47.27], [1.98, 3.36, 47.07], [0.14, 0.32, 46.74], [0.07, 3.85, 46.61], [4.59, 4.51, 46.67], [2.63, 1.73, 46.56], [2.9, 5.33, 46.41], [0.82, 5.57, 46.19], [3.35, 0.15, 46.05], [0.14, 3.02, 44.96], [2.78, 4.56, 44.59], [5.88, 0.38, 43.69], [2.09, 1.93, 43.32], [0.06, 2.06, 43.25], [0.26, 5.71, 43.05], [4.63, 2.96, 42.98], [2.94, 3.72, 42.93], [2.71, 0.29, 42.65], [0.9, 4.09, 42.48], [3.41, 5.52, 42.1], [0.22, 1.9, 41.24], [2.73, 3.34, 40.87], [0.93, 0.25, 40.69], [0.69, 3.7, 40.41], [5.3, 4.46, 40.36], [3.38, 1.72, 40.28], [3.57, 5.37, 40.1], [1.54, 5.49, 40.02], [4.05, 0.16, 39.64], [0.85, 2.86, 38.76], [3.49, 4.4, 38.38], [0.29, 0.22, 37.49], [2.79, 1.78, 37.12], [0.76, 1.9, 37.04], [0.97, 5.56, 36.85], [5.34, 2.8, 36.77], [3.64, 3.57, 36.73], [3.41, 0.14, 36.44], [1.6, 3.93, 36.27], [4.12, 5.37, 35.9], [0.93, 1.75, 35.04], [3.44, 3.18, 34.66], [1.63, 0.1, 34.48], [1.39, 3.55, 34.21], [6.0, 4.31, 34.16], [4.09, 1.56, 34.07], [4.27, 5.21, 33.89], [2.25, 5.34, 33.81], [4.76, 6.89, 33.44], [1.55, 2.71, 32.55], [4.2, 4.25, 32.17], [1.02, 0.14, 31.09], [3.5, 1.67, 30.92], [1.47, 1.84, 30.76], [1.73, 5.49, 30.41], [6.08, 2.74, 30.56], [4.34, 3.41, 30.53], [4.06, 0.05, 30.14], [2.38, 3.84, 29.89], [4.87, 5.3, 29.75], [1.71, 1.63, 28.77], [4.31, 3.08, 28.5], [2.42, 6.82, 28.0], [2.28, 3.26, 27.8], [0.52, 4.06, 28.02], [4.98, 1.42, 27.92], [5.24, 5.04, 27.89], [3.33, 5.0, 27.29], [5.76, 6.73, 27.41], [3.1, 1.9, 26.69]], "largest_force_eV_per_A": 0.033}, "run_times": ["structure search with the learned potential PET-MAD and D3 (164 atoms): 490 s on 16 vCPUs (AMD EPYC).", "r²SCAN+rVV10 potentials and edges of a bulk crystal in our DFT code, 2 runs (12 to 20 atoms): 6 to 20 s each on 16 vCPUs (AMD EPYC, Intel Xeon).", "HSE06 band edges of a bulk crystal in our DFT code (12 atoms): 14 s on 16 vCPUs (AMD EPYC).", "HSE06 band edges of a bulk crystal in our DFT code (20 atoms): 8 s on 60 vCPUs (AMD EPYC).", "r²SCAN+rVV10 relaxation of a slab in our DFT code, 5 runs (80 to 164 atoms): 139 to 1,528 s each on 16 vCPUs (Intel Xeon).", "r²SCAN+rVV10 single point of a slab in our DFT code, 5 runs (80 to 164 atoms): 52 to 685 s each on 16 vCPUs (AMD EPYC, Intel Xeon)."]}